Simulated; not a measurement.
{"formula": "Fr2SbF8", "space_group": "C2/m", "property": "refractive index and optical absorption", "method": {"name": "r²SCAN by independent particles, moved to HSE06's gap, without excitons, local fields, phonons or spin–orbit coupling", "program": "dft", "known_error": "We have no test on magnets, and in our tests on 54 other crystals with direct gaps over 1.2 eV, it missed the refractive index measured below the gap by 3% on average."}, "notes": ["In a magnet one shift for all transitions is crude, and those within an ion's own shell, which colour many such crystals, are missing. If p, d or f levels of Sb form a band edge, spin–orbit coupling mixes them, which can brighten a weak or forbidden transition, though not one that parity forbids, and can shrink the spread between polarisations.", "The onsets share the error of HSE06's gap. We have no test on such magnets, and in our tests on 44 magnetic insulators of 3d metals HSE06 missed the measured gap by 0.7 eV on average.", "Coordinates of k are in the reciprocal axes of the conventional cell.", "The remaining notes are on the crystal's structure and ground state.", "Nearly all the compounds of Fr from which the hull is built are copies of like elements' compounds, so a missing competing phase is likelier than usual.", "Where the moments lie on non-metals, the gap in r²SCAN can be far narrower than a hybrid functional's.", "r²SCAN can choose the wrong magnetic order, or give one to a crystal that really has none."], "caution": "The crystal's structure or ground state is in some doubt; see the notes after the results.", "values": {"refractive_index_at_long_wavelengths": 1.43, "electronic_permittivity": 2.04, "refractive_index_at_589_nm": 1.44, "refractive_index_at_589_nm_by_polarisation": {"along b": 1.39, "at 18° from a": 1.4, "at 41° from c": 1.53}, "birefringence_at_long_wavelengths": 0.12, "birefringence_at_589_nm": 0.144, "abbe_number": 39, "onset_of_direct_absorption_at_1_per_μm_eV": 4.27, "onset_above_band_gap_eV": 0.05, "onset_of_direct_absorption_at_10_per_μm_eV": 4.77, "direct_absorption_at_589_nm_per_μm": 0, "efficiency_of_an_ideal_solar_cell_0.5_μm_thick_by_direct_absorption_percent": 0.0}, "structure": {"cell": {"a": 12.534, "b": 8.82, "c": 5.33, "beta": 112.41}, "sites": [["Fr", "4i", 0.3247, 0, 0.7117], ["Sb", "2a", 0, 0, 0], ["F", "4i", 0.0887, 0, 0.7827], ["F", "4i", 0.4403, 0, 0.3136], ["F", "8j", 0.0994, 0.1515, 0.2222]], "relaxed_in": "r²SCAN", "starting_structure": "a guess, made by putting other elements into another crystal's structure, with its cell estimated from like compounds, by learned potentials and a fit to DFT's volumes"}, "ground_state": {"method": "r²SCAN", "program": "dft", "energy_above_hull_meV_per_atom": 45, "magnetic_order": "ferromagnetic", "kind_of_order_is_decided_in_this_method": false}, "notes_on_the_results": {"notes": ["Every transition is moved up by 1.80 eV, which makes the least direct gap 4.22 eV, as in HSE06. That is also its band gap.", "The transition across r²SCAN's least direct gap, at the zone-boundary point k = (1, 0, 0), is forbidden or nearly so: its Kane energy 2|p|²/m is under 0.01 eV. The first transition at that point whose mean Kane energy is 1 eV or more lies 0.90 eV higher.", "Some polarisation reaches 1 per μm at 4.26 eV, and each has done so by 8.67 eV. But they don't all reach it at once until 8.99 eV.", "Up to 11 eV, the mean ε₂, smoothed by 0.1 eV, has 6 peaks, of which the lowest in energy and the most prominent are 0.26 at 4.4 eV, 2.7 at 5.2 eV, 1.3 at 9.5 eV and 0.35 at 10.7 eV.", "The mean indices, the absorption, its onsets and the efficiency are from n and k averaged over the three principal polarisations, whose permittivities are the eigenvalues of the complex tensor. The electronic permittivity is the mean of those eigenvalues in the static limit, and so needn't be the mean index squared.", "At photon energies where a polarisation has a negative ε₁ and an ε₂ under 0.05, it reflects light and hardly absorbs it, so its k counts as zero in the absorption, the onsets and the efficiency.", "The remaining notes are on the crystal's structure and ground state.", "The magnetic order is undecided, since the lowest states are too close to rank with confidence."]}, "run_times": {"this_property": ["HSE06 single point with band energies (11 atoms, 36 k-points, bands at 6 k-points, spin-polarised): 25 s on 32 vCPUs (Intel Xeon).", "r²SCAN single point with independent-particle optics, 2 runs (11 atoms, 144 k-points, spin-polarised): 30 s (1 k-point for the optics, 20 empty bands) and 4.0 min (51 empty bands, k·p interpolation between the k-points) on 16 vCPUs (Intel Xeon).", "Together these used 85 vCPU-minutes."]}}